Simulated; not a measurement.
{"reaction": "SiCl(CH3)3 + CH3OH → Si(CH3)3(OCH3) + HCl", "what": "Protolysis in the gas: the CH3O of CH3OH takes the place of Cl on Si, and that leaves with its H.", "about": "One reaction of two uncharged molecules in the gas. The first is a precursor for atomic layer or chemical vapour deposition, a fragment of one or the product of its earlier exchanges, and the other a co-reactant, etchant, by-product or radical that it may meet. Such reactions run where doses overlap, and are only analogues of those on a surface. The reaction was listed by rule, so the same pair may react faster in another way, and its molecules may never have been made. Each is taken as a monomer, though some, such as BH3 and many of Al's, dimerise. Formulas show which atoms are joined, and no multiple bonds.", "method": {"program": "PySCF 2.15.1, in Gaussian basis sets with density fitting. Elements beyond Kr have scalar-relativistic core potentials, and lighter ones no relativity.", "search": "The learned potential OrbMol-v2 searched each molecule's shapes, conformers and spins. It sought the path from random guesses with the bonds half made, and by drawing the free molecules together, and followed each saddle down on both sides. Isomers of one complex are taken to interconvert freely.", "structures": "The lowest few forms of each molecule and the lowest path's saddles were relaxed in ωB97X-D3(BJ), in def2-TZVP with def2-SVP on C and H. So were that path's intermediates, and the reactants' complex and the deepest one where the potential binds them by over 34 kJ/mol, in one whole spin. That functional also gave the harmonic vibrations (by finite differences), the dipoles, the Mayer bond orders and the Hirshfeld charges, whose free atoms are spherical, spin-restricted Hartree–Fock ones.", "energies": "Single points on those structures in def2-TZVPD, with no counterpoise correction. ωB97M-V is the main method, and each molecule has the spin that is lowest in it. Open shells are unrestricted, and so is a singlet saddle, pair's complex or molecule with a partly filled d shell, where ωB97X-D3(BJ) finds that lower. Those states were tested for stability only in that functional, from which the others start. The d⁰ molecules of Cr, Ru and Os were tested too, unless a doubt says otherwise, but are taken as open shells only where all four functionals prefer that by 8 kJ/mol or more, since exact exchange favours it. Other singlet molecules are restricted and untested. r²SCAN has no exact exchange, and usually puts barriers too low. Spin–orbit coupling is left out, but for the levels of free O, OH and halogen atoms, which are from separate first-order PBE0 runs in our DFT code.", "CCSD(T)": "On restricted Hartree–Fock orbitals with a frozen core, in def2-TZVPP, plus MP2's change on going to def2-QZVPP. It isn't extrapolated to a complete basis. Transition metals' outer s and p shells, and the d shells of Ga to Br and In to I, are correlated in these valence bases with no counterpoise correction, which overbinds their saddles and complexes (by up to 26 kJ/mol, or 39%, in a few tests in MP2).", "thermal_terms": "Ideal gases at 1 bar, of rigid rotors with unscaled harmonic vibrations, each in one conformer. The entropy of modes under about 100 cm⁻¹ is damped by Grimme's formula. All the methods share these terms.", "rates": "Transition-state theory from the free reactants over each saddle, with Eckart's tunnelling. That is in series with their meeting, as hard spheres 5 Å across, and with the products' parting, by detailed balance with such a meeting (or for a single product, with its falling apart at kT/h). They're forward rates, in the limit of high pressure, with any complex in a steady state. An error of 10 kJ/mol changes one eightfold at 300 °C. The shared entropies' error can be tenfold too, and isn't in the spread."}, "known_errors": ["Against measurements on small molecules, ωB97M-V missed three of our five marks. Its reaction enthalpies are off by 7 kJ/mol on average (8%) in 27 cases with no transition metal, which passed, and by 20 (24%) in 14 with one, which missed. Its 16 rates of abstraction are off threefold on average, which passed. Its 12 other rates are off twentyfold, and their changes between like cases by 106%, which missed. The worst are its only two of transition metals: Ti(NMe2)4 with NH3 is ten million times too slow, for no known reason, and Fe(CO)4 with H2, which changes spin, 20,000 times too fast. Its 20 activation energies are off by 7 kJ/mol (42%), which missed. In that order CCSD(T), which lacks that Ti case, is off by 6%, 16%, elevenfold, eightfold and 21%. Four more cases have no calculated rate. Nearly all the rates are of silanes and germanes, and none is of Mo, W, Ru, Rh or Ir, nor of an exchange between centres, a silylation, an addition to an oxo or a transfer of O.", "In 47 random cases with a rate, most of them small, a separate search from other random starts gave one over ten times higher in 1 (2%), by 300,000 times, and over ten times lower in 2.", "DFT refines only the potential's lowest saddle for a stage, unless that fails. "], "molecules": {"SiCl(CH3)3": {"spin": "singlet", "reacting_bonds": ["Si–Cl 2.08 Å, order 1.09"], "charges_e": ["Si +0.39"], "dipole_D": 2.32, "symmetry_number": 3}, "CH3OH": {"spin": "singlet", "reacting_bonds": ["H–O 0.96 Å, order 0.98"], "dipole_D": 1.78, "symmetry_number": 1}, "Si(CH3)3(OCH3)": {"spin": "singlet", "reacting_bonds": ["Si–O 1.66 Å, order 1.12"], "charges_e": ["Si +0.43"], "dipole_D": 1.14, "symmetry_number": 1}, "HCl": {"spin": "singlet", "reacting_bonds": ["H–Cl 1.28 Å, order 0.99"], "dipole_D": 1.26, "symmetry_number": 1}}, "reaction_enthalpy_at_298_K_kJ_mol": {"ωB97M-V": 5.0, "PW6B95-D3(BJ)": 7.8, "PBE0-D3(BJ)": 11.9, "r²SCAN-D4": 6.1, "CCSD(T)": 2.2, "range": "9.7 kJ/mol, of values near zero", "signs": "agree"}, "of_which_zero_point_kJ_mol": -10.2, "reaction_entropy_at_298_K_J_mol_K": -9.1, "ωB97M-V_reaction_free_energy_at_1_bar_kJ_mol": {"100 °C": 8.8, "200 °C": 10.2, "300 °C": 11.6, "400 °C": 13.0}, "paths": [{"whole_spin": "singlet", "tries": 128, "path": "The lowest found. A lower one may exist.", "stages": [{"saddle_between": "the reactants' complex and the products' complex, by descents on the potential, whose saddle is like this one", "imaginary_mode_cm-1": "167i", "enthalpy_over_the_free_reactants_at_298_K_kJ_mol": {"ωB97M-V": 89.9, "PW6B95-D3(BJ)": 93.3, "PBE0-D3(BJ)": 92.4, "r²SCAN-D4": 88.2, "CCSD(T)": 94.5, "range": "6.3 kJ/mol, 7% of their mean size", "signs": "agree"}, "of_which_zero_point_kJ_mol": 8.0, "entropy_at_298_K_J_mol_K": -165.6, "parting": ["Si–Cl 2.41 Å, order 0.67", "H–O 0.99 Å, order 0.85"], "forming": ["Si–O 2.03 Å, order 0.51", "H–Cl 1.98 Å, order 0.17"], "charge_on_the_first_reactants_atoms_e": -0.21, "structure_Å": "C 0.00 0.00 0.00; H 0.75 0.31 0.74; H -0.87 0.67 0.06; H 0.45 0.11 -1.00; Si -0.50 -1.76 0.31; C 1.04 -2.66 0.94; H 1.32 -2.17 1.88; H 0.87 -3.72 1.19; H 1.90 -2.60 0.26; C -1.66 -2.08 1.75; H -1.09 -2.03 2.70; H -2.10 -3.08 1.67; H -2.48 -1.35 1.77; Cl -2.49 -1.59 -1.05; C 0.02 -4.05 -1.61; H 0.92 -4.38 -1.09; H -0.87 -4.53 -1.18; H 0.11 -4.31 -2.68; O -0.07 -2.62 -1.49; H -0.89 -2.32 -1.95"}]}], "rates": {"°C": [100, 200, 300, 400], "log10_rate_constant_cm3_per_molecule_and_s": {"ωB97M-V": [-27.7, -24.9, -23.1, -21.8], "PW6B95-D3(BJ)": [-28.2, -25.3, -23.4, -22.1], "PBE0-D3(BJ)": [-28.1, -25.2, -23.3, -22.0], "r²SCAN-D4": [-27.5, -24.8, -23.0, -21.7], "CCSD(T)": [-28.4, -25.5, -23.5, -22.2], "range": [0.9, 0.7, 0.5, 0.5]}, "ωB97M-V_log10_chance_per_collision": [-18.4, -15.6, -13.9, -12.6], "ωB97M-V_limited_at_300_°C_by": "a saddle", "ωB97M-V_tunnelling_factor_at_the_highest_saddle": [1.0, 1.0, 1.0, 1.0]}, "run_times": ["search over shapes, conformers and spins, with the learned potential OrbMol-v2, 4 runs (2 to 18 atoms): 10 to 51 s each on 4 vCPUs (AMD EPYC).", "ωB97X-D3(BJ) relaxations and vibrations, and single points in four functionals, in PySCF, 2 runs (14 to 18 atoms): 279 to 464 s each on 8 vCPUs (AMD EPYC, Intel Xeon).", "ωB97X-D3(BJ) relaxations and vibrations, and single points in four functionals, in PySCF, 2 runs (2 to 6 atoms): 8 to 31 s each on 4 vCPUs (AMD EPYC).", "search for a reaction's path, with the learned potential OrbMol-v2, 2 runs (20 atoms): 357 to 681 s each on 16 vCPUs (AMD EPYC, Intel Xeon).", "ωB97X-D3(BJ) saddle search and vibrations, and single points in four functionals, in PySCF (20 atoms): 1,103 s on 8 vCPUs (Intel Xeon).", "CCSD(T) in a triple-zeta basis, and MP2 in that and a quadruple-zeta one, in PySCF (20 atoms): 2,153 s on 32 vCPUs (Intel Xeon).", "CCSD(T) in a triple-zeta basis, and MP2 in that and a quadruple-zeta one, in PySCF, 2 runs (14 to 18 atoms): 504 to 2,697 s each on 16 vCPUs (AMD EPYC).", "CCSD(T) in a triple-zeta basis, and MP2 in that and a quadruple-zeta one, in PySCF, 2 runs (2 to 6 atoms): 4 to 21 s each on 4 vCPUs (AMD EPYC)."]}